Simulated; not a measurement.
{"reaction": "CuCl + AlH3 → CuH + AlH2Cl", "what": "Exchange of ligands in the gas: Cl on Cu changes places with H on the Al of AlH3.", "about": "One reaction of two uncharged molecules in the gas. The first is a precursor for atomic layer or chemical vapour deposition, a fragment of one or the product of its earlier exchanges, and the other a co-reactant, etchant, by-product or radical that it may meet. Such reactions run where doses overlap, and are only analogues of those on a surface. The reaction was listed by rule, so the same pair may react faster in another way, and its molecules may never have been made. Each is taken as a monomer, though some, such as BH3 and many of Al's, dimerise. Formulas show which atoms are joined, and no multiple bonds.", "method": {"program": "PySCF 2.15.1, in Gaussian basis sets with density fitting. Elements beyond Kr have scalar-relativistic core potentials, and lighter ones no relativity.", "search": "The learned potential OrbMol-v2 searched each molecule's shapes, conformers and spins. It sought the path from random guesses with the bonds half made, and by drawing the free molecules together, and followed each saddle down on both sides. Isomers of one complex are taken to interconvert freely.", "structures": "The lowest few forms of each molecule and the lowest path's saddles were relaxed in ωB97X-D3(BJ), in def2-TZVP with def2-SVP on C and H. So were that path's intermediates, and the reactants' complex and the deepest one where the potential binds them by over 34 kJ/mol, in one whole spin. That functional also gave the harmonic vibrations (by finite differences), the dipoles, the Mayer bond orders and the Hirshfeld charges, whose free atoms are spherical, spin-restricted Hartree–Fock ones.", "energies": "Single points on those structures in def2-TZVPD, with no counterpoise correction. ωB97M-V is the main method, and each molecule has the spin that is lowest in it. Open shells are unrestricted, and so is a singlet saddle, pair's complex or molecule with a partly filled d shell, where ωB97X-D3(BJ) finds that lower. Those states were tested for stability only in that functional, from which the others start. The d⁰ molecules of Cr, Ru and Os were tested too, unless a doubt says otherwise, but are taken as open shells only where all four functionals prefer that by 8 kJ/mol or more, since exact exchange favours it. Other singlet molecules are restricted and untested. r²SCAN has no exact exchange, and usually puts barriers too low. Spin–orbit coupling is left out, but for the levels of free O, OH and halogen atoms, which are from separate first-order PBE0 runs in our DFT code.", "CCSD(T)": "On restricted Hartree–Fock orbitals with a frozen core, in def2-TZVPP, plus MP2's change on going to def2-QZVPP. It isn't extrapolated to a complete basis. Transition metals' outer s and p shells, and the d shells of Ga to Br and In to I, are correlated in these valence bases with no counterpoise correction, which overbinds their saddles and complexes (by up to 26 kJ/mol, or 39%, in a few tests in MP2).", "thermal_terms": "Ideal gases at 1 bar, of rigid rotors with unscaled harmonic vibrations, each in one conformer. The entropy of modes under about 100 cm⁻¹ is damped by Grimme's formula. All the methods share these terms.", "rates": "Transition-state theory from the free reactants over each saddle, with Eckart's tunnelling. That is in series with their meeting, as hard spheres 5 Å across, and with the products' parting, by detailed balance with such a meeting (or for a single product, with its falling apart at kT/h). They're forward rates, in the limit of high pressure, with any complex in a steady state. An error of 10 kJ/mol changes one eightfold at 300 °C. The shared entropies' error can be tenfold too, and isn't in the spread."}, "known_errors": ["Against measurements on small molecules, ωB97M-V missed three of our five marks. Its reaction enthalpies are off by 7 kJ/mol on average (8%) in 27 cases with no transition metal, which passed, and by 20 (24%) in 14 with one, which missed. Its 16 rates of abstraction are off threefold on average, which passed. Its 12 other rates are off twentyfold, and their changes between like cases by 106%, which missed. The worst are its only two of transition metals: Ti(NMe2)4 with NH3 is ten million times too slow, for no known reason, and Fe(CO)4 with H2, which changes spin, 20,000 times too fast. Its 20 activation energies are off by 7 kJ/mol (42%), which missed. In that order CCSD(T), which lacks that Ti case, is off by 6%, 16%, elevenfold, eightfold and 21%. Four more cases have no calculated rate. Nearly all the rates are of silanes and germanes, and none is of Mo, W, Ru, Rh or Ir, nor of an exchange between centres, a silylation, an addition to an oxo or a transfer of O.", "In 47 random cases with a rate, most of them small, a separate search from other random starts gave one over ten times higher in 1 (2%), by 300,000 times, and over ten times lower in 2.", "DFT refines only the potential's lowest saddle for a stage, unless that fails. "], "molecules": {"CuCl": {"spin": "singlet", "reacting_bonds": ["Cu–Cl 2.08 Å, order 0.94"], "charges_e": ["Cu +0.42"], "dipole_D": 5.57, "symmetry_number": 1}, "AlH3": {"spin": "singlet", "reacting_bonds": ["Al–H 1.59 Å, order 0.95"], "charges_e": ["Al +0.49"], "dipole_D": 0.0, "symmetry_number": 6}, "CuH": {"spin": "singlet", "reacting_bonds": ["Cu–H 1.49 Å, order 1.02"], "charges_e": ["Cu +0.20"], "dipole_D": 3.02, "symmetry_number": 1}, "AlH2Cl": {"spin": "singlet", "reacting_bonds": ["Al–Cl 2.10 Å, order 1.18"], "charges_e": ["Al +0.52"], "dipole_D": 1.3, "symmetry_number": 2}}, "reaction_enthalpy_at_298_K_kJ_mol": {"ωB97M-V": -42.8, "PW6B95-D3(BJ)": -44.3, "PBE0-D3(BJ)": -45.1, "r²SCAN-D4": -55.8, "CCSD(T)": -45.0, "range": "13.0 kJ/mol, 28% of their mean size", "signs": "agree"}, "of_which_zero_point_kJ_mol": -1.5, "reaction_entropy_at_298_K_J_mol_K": 4.7, "ωB97M-V_reaction_free_energy_at_1_bar_kJ_mol": {"100 °C": -44.5, "200 °C": -45.1, "300 °C": -45.6, "400 °C": -46.2}, "paths": [{"whole_spin": "singlet", "tries": 64, "path": "The lowest found. A lower one may exist.", "stages": [{"no_barrier": "On the potential the free reactants can fall together into the products' complex with no barrier. ωB97X-D3(BJ) single points at 25 places on that approach, from +0 to -207 kJ/mol over those molecules in their lowest spins, show none over 4 kJ/mol, though one between two of them wouldn't show, and that functional and basis tend to bind more than ωB97M-V does."}], "lowest_complexes_found": [{"what": "an intermediate with both the old and the new bonds, off the path that was found", "enthalpy_over_the_free_reactants_at_298_K_kJ_mol": {"ωB97M-V": -179.8, "PW6B95-D3(BJ)": -183.1, "PBE0-D3(BJ)": -186.2, "r²SCAN-D4": -199.0, "range": "19.2 kJ/mol, 10% of their mean size", "signs": "agree"}, "entropy_at_298_K_J_mol_K": -129.0, "parting": ["Cu–Cl 2.25 Å, order 0.53", "Al–H 1.82 Å, order 0.47"], "forming": ["Cu–H 1.61 Å, order 0.51", "Al–Cl 2.32 Å, order 0.62"], "other_bonds_between_the_two": ["Cu–Al 2.45 Å, order 0.33"], "charge_on_the_first_reactants_atoms_e": 0.19}]}], "rates": {"no_saddle": "The methods enter only by the reaction's free energy, so their agreement says nothing of the rate's error.", "°C": [100, 200, 300, 400], "log10_rate_constant_cm3_per_molecule_and_s": {"hard spheres": [-9.3, -9.3, -9.2, -9.2]}, "ωB97M-V_log10_chance_per_collision": [0.0, 0.0, 0.0, 0.0], "ωB97M-V_limited_at_300_°C_by": "the reactants' meeting, so this is only a ceiling, and the need to line up can make the real rate far lower"}, "doubts": ["Some of these results are doubtful; see the notes after them."], "notes_on_the_results": {"doubts": ["At 100 °C and 1 bar a complex's free energy in ωB97M-V is 87 kJ/mol under both the free reactants' and the products'. So once collisions have cooled it the pair can be held there, and the products may come far more slowly than this rate, which counts only free reactants."]}, "run_times": ["search over shapes, conformers and spins, with the learned potential OrbMol-v2, 4 runs (2 to 4 atoms): 8 to 14 s each on 4 vCPUs (AMD EPYC, Intel Xeon).", "ωB97X-D3(BJ) relaxations and vibrations, and single points in four functionals, in PySCF, 2 runs (2 atoms): 14 to 22 s each on 16 vCPUs (AMD EPYC).", "ωB97X-D3(BJ) relaxations and vibrations, and single points in four functionals, in PySCF, 2 runs (4 atoms): 15 to 25 s each on 4 vCPUs (AMD EPYC).", "search for a reaction's path, with the learned potential OrbMol-v2 (6 atoms): 104 s on 16 vCPUs (AMD EPYC).", "ωB97X-D3(BJ) single points along a path, in PySCF (6 atoms): 221 s on 4 vCPUs (AMD EPYC).", "ωB97X-D3(BJ) relaxation of a complex, its vibrations, and single points in four functionals, in PySCF (6 atoms): 163 s on 4 vCPUs (AMD EPYC).", "CCSD(T) in a triple-zeta basis, and MP2 in that and a quadruple-zeta one, in PySCF, 4 runs (2 to 4 atoms): 7 to 59 s each on 4 vCPUs (AMD EPYC)."]}